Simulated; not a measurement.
{"formula": "La6Sb4O12Te3", "space_group": "Fd-3m", "property": "orbital make-up of the electronic states", "method": {"name": "r²SCAN, with Löwdin's projections of the states", "program": "our DFT code", "known_error": "In our tests on 61 crystals, our DFT code and VASP agreed within 0.05 eV on a centre and 1 point on a share nine times in ten, but another choice of orbitals often changes a share by 10 to 60% of itself, and typically moves a centre by 0.1 eV, or by 0.3 for an early metal's d and 0.7 for a metal's p."}, "notes": ["Our DFT code projects the states on free atoms' orbitals, made orthogonal by Löwdin's method, and our own script averages over energy, so counts and shares are approximate.", "A shell's centre is the mean energy of the middle 80% of its filled states, over all its element's atoms, and its marks are the means around their 10% and 90% points. Its count includes its share of the bonds, so a formally empty shell has one too.", "What a shell has below the lowest energy that is counted, as in the 2s bands of N, O and F, is left out, so its count can be short.", "Energies are from the valence-band top, and states are counted down to −12 eV, or −17 for Sb 5s and Te 5s. A shell may have gaps between its marks, so its centre is a mean and needn't be a level. Weight in a distant band can pull a mark far out, and the centre too.", "The shares of the highest filled and the lowest empty state are means over any states that are degenerate with them. Those within 0.3 eV can differ, since a flatter band nearby can outweigh that state.", "The rest of the states lies in shells that aren't named, such as most elements' outer s, or in no orbital, as between the atoms. Most metals' empty p shells aren't projected on, so their neighbours' counts and shares take in part of that weight.", "The d shell of La is wide enough to take in part of the neighbours' states, so its weight in the filled states can be too high.", "The f shell of La is empty in the free atom, so its count is mixed in from other states, and its weight in the filled states depends much on the projection.", "r²SCAN puts the empty f levels of La too low, so their share of the lowest empty states can be too high.", "These states are calculated without spin–orbit coupling, which would split Sb 5p and Te 5p."], "structure": {"origin_choice": 2, "cell": {"a": 15.726}, "sites": [["La", "48f", 0.3281, 0.125, 0.125], ["Sb", "32e", 0.2834, 0.2834, 0.2834], ["O", "96g", 0.0311, 0.0311, 0.8449], ["Te", "8a", 0.125, 0.125, 0.125], ["Te", "16d", 0.5, 0.5, 0.5]], "relaxed_in": "r²SCAN", "starting_structure": "a guess, made by putting other elements into another crystal's structure, and relaxing or resizing it with learned potentials"}, "values": {"filled_shells": {"La 5d": {"electrons_per_atom": 1.2, "centre_eV": -4.87, "lower_mark_eV": -8.0, "upper_mark_eV": -2.5}, "La 4f": {"electrons_per_atom": 0.2, "centre_eV": -4.0, "lower_mark_eV": -6.3, "upper_mark_eV": -2.2}, "Sb 5s": {"electrons_per_atom": 1.5, "centre_eV": -8.17, "lower_mark_eV": -10.5, "upper_mark_eV": -2.2}, "Sb 5p": {"electrons_per_atom": 1.7, "centre_eV": -5.34, "lower_mark_eV": -7.2, "upper_mark_eV": -2.4}, "O 2p": {"electrons_per_atom": 4.9, "centre_eV": -4.77, "lower_mark_eV": -6.8, "upper_mark_eV": -3.3}, "Te 5s": {"electrons_per_atom": 1.7, "centre_eV": -11.22, "lower_mark_eV": -11.6, "upper_mark_eV": -9.0}, "Te 5p": {"electrons_per_atom": 4.6, "centre_eV": -2.53, "lower_mark_eV": -4.8, "upper_mark_eV": -1.6}}, "shares_within_0.3_eV_of_the_valence_band_top_percent": {"Te 5p": 61, "Sb 5s": 16, "Sb 5p": 9, "O 2p": 7, "La 5d": 3, "La 4f": 1, "Te 5s": 1, "the rest": 2}, "shares_within_0.3_eV_of_the_conduction_band_bottom_percent": {"Sb 5p": 46, "O 2p": 16, "La 5d": 16, "La 4f": 5, "Te 5p": 2, "the rest": 15}, "shares_of_the_highest_filled_state_percent": {"Te 5p": 66, "Sb 5s": 18, "O 2p": 6, "Sb 5p": 5, "La 5d": 2, "La 4f": 1, "the rest": 1}, "shares_of_the_lowest_empty_state_percent": {"Sb 5p": 49, "O 2p": 17, "La 5d": 15, "La 4f": 4, "the rest": 15}}, "ground_state": {"method": "r²SCAN", "program": "our DFT code", "energy_above_hull_meV_per_atom": 0, "magnetic_order": "none"}, "notes_on_the_results": {"notes": ["The remaining notes are on the crystal's structure and ground state.", "At its size, the gap in r²SCAN is typically 20 to 40% too narrow, by our tests, and can be under half the real one."]}, "run_times": {"this_property": ["Our DFT code, r²SCAN single point with density of states (50 atoms, 4×4×4 k-mesh, 6×6×6 k-mesh for the density of states): 2.1 min on 16 vCPUs (Intel Xeon)."]}}